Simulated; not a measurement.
{"reaction": "MoO2Cl2 + Si2Cl6 → MoO2(SiCl3)Cl + SiCl4", "what": "Silylation in the gas: Cl on Mo changes places with SiCl3 on the Si of Si2Cl6.", "about": "One reaction of two uncharged molecules in the gas. The first is a precursor for atomic layer or chemical vapour deposition, a fragment of one or the product of its earlier exchanges, and the other a co-reactant, etchant, by-product or radical that it may meet. Such reactions run where doses overlap, and are only analogues of those on a surface. The reaction was listed by rule, so the same pair may react faster in another way, and its molecules may never have been made. Each is taken as a monomer, though some, such as BH3 and many of Al's, dimerise. Formulas show which atoms are joined, and no multiple bonds.", "method": {"program": "PySCF 2.15.1, in Gaussian basis sets with density fitting. Elements beyond Kr have scalar-relativistic core potentials, and lighter ones no relativity.", "search": "The learned potential OrbMol-v2 searched each molecule's shapes, conformers and spins. It sought the path from random guesses with the bonds half made, and by drawing the free molecules together, and followed each saddle down on both sides. Isomers of one complex are taken to interconvert freely.", "structures": "The lowest few forms of each molecule and the lowest path's saddles were relaxed in ωB97X-D3(BJ), in def2-TZVP with def2-SVP on C and H. So were that path's intermediates, and the reactants' complex and the deepest one where the potential binds them by over 34 kJ/mol, in one whole spin. That functional also gave the harmonic vibrations (by finite differences), the dipoles, the Mayer bond orders and the Hirshfeld charges, whose free atoms are spherical, spin-restricted Hartree–Fock ones.", "energies": "Single points on those structures in def2-TZVPD, with no counterpoise correction. ωB97M-V is the main method, and each molecule has the spin that is lowest in it. Open shells are unrestricted, and so is a singlet saddle, pair's complex or molecule with a partly filled d shell, where ωB97X-D3(BJ) finds that lower. Those states were tested for stability only in that functional, from which the others start. The d⁰ molecules of Cr, Ru and Os were tested too, unless a doubt says otherwise, but are taken as open shells only where all four functionals prefer that by 8 kJ/mol or more, since exact exchange favours it. Other singlet molecules are restricted and untested. r²SCAN has no exact exchange, and usually puts barriers too low. Spin–orbit coupling is left out, but for the levels of free O, OH and halogen atoms, which are from separate first-order PBE0 runs in our DFT code.", "CCSD(T)": "On restricted Hartree–Fock orbitals with a frozen core, in def2-TZVPP, plus MP2's change on going to def2-QZVPP. It isn't extrapolated to a complete basis. Transition metals' outer s and p shells, and the d shells of Ga to Br and In to I, are correlated in these valence bases with no counterpoise correction, which overbinds their saddles and complexes (by up to 26 kJ/mol, or 39%, in a few tests in MP2).", "thermal_terms": "Ideal gases at 1 bar, of rigid rotors with unscaled harmonic vibrations, each in one conformer. The entropy of modes under about 100 cm⁻¹ is damped by Grimme's formula. All the methods share these terms.", "rates": "Transition-state theory from the free reactants over each saddle, with Eckart's tunnelling. That is in series with their meeting, as hard spheres 5 Å across, and with the products' parting, by detailed balance with such a meeting (or for a single product, with its falling apart at kT/h). They're forward rates, in the limit of high pressure, with any complex in a steady state. An error of 10 kJ/mol changes one eightfold at 300 °C. The shared entropies' error can be tenfold too, and isn't in the spread."}, "known_errors": ["Against measurements on small molecules, ωB97M-V missed three of our five marks. Its reaction enthalpies are off by 7 kJ/mol on average (8%) in 27 cases with no transition metal, which passed, and by 20 (24%) in 14 with one, which missed. Its 16 rates of abstraction are off threefold on average, which passed. Its 12 other rates are off twentyfold, and their changes between like cases by 106%, which missed. The worst are its only two of transition metals: Ti(NMe2)4 with NH3 is ten million times too slow, for no known reason, and Fe(CO)4 with H2, which changes spin, 20,000 times too fast. Its 20 activation energies are off by 7 kJ/mol (42%), which missed. In that order CCSD(T), which lacks that Ti case, is off by 6%, 16%, elevenfold, eightfold and 21%. Four more cases have no calculated rate. Nearly all the rates are of silanes and germanes, and none is of Mo, W, Ru, Rh or Ir, nor of an exchange between centres, a silylation, an addition to an oxo or a transfer of O.", "In 47 random cases with a rate, most of them small, a separate search from other random starts gave one over ten times higher in 1 (2%), by 300,000 times, and over ten times lower in 2.", "DFT refines only the potential's lowest saddle for a stage, unless that fails. "], "molecules": {"MoO2Cl2": {"spin": "singlet", "reacting_bonds": ["Mo–Cl 2.24 Å, order 1.00"], "charges_e": ["Mo +0.89"], "dipole_D": 1.02, "symmetry_number": 2}, "Si2Cl6": {"spin": "singlet", "reacting_bonds": ["Si–Si 2.31 Å, order 0.90"], "charges_e": ["Si +0.24"], "dipole_D": 0.0, "symmetry_number": 6}, "MoO2(SiCl3)Cl": {"spin": "singlet", "reacting_bonds": ["Mo–Si 2.53 Å, order 0.89"], "charges_e": ["Mo +0.77"], "dipole_D": 1.07, "symmetry_number": 1}, "SiCl4": {"spin": "singlet", "reacting_bonds": ["Si–Cl 2.02 Å, order 1.25"], "charges_e": ["Si +0.34"], "dipole_D": 0.01, "symmetry_number": 12}}, "reaction_enthalpy_at_298_K_kJ_mol": {"ωB97M-V": 17.2, "PW6B95-D3(BJ)": 26.0, "PBE0-D3(BJ)": 30.2, "r²SCAN-D4": 36.7, "CCSD(T)": 23.8, "range": "19.5 kJ/mol, 73% of their mean size", "signs": "agree"}, "of_which_zero_point_kJ_mol": -0.7, "reaction_entropy_at_298_K_J_mol_K": 4.9, "ωB97M-V_reaction_free_energy_at_1_bar_kJ_mol": {"100 °C": 15.5, "200 °C": 15.1, "300 °C": 14.8, "400 °C": 14.4}, "paths": [{"whole_spin": "singlet", "tries": 240, "path": "The lowest found. A lower one may exist.", "stages": [{"saddle_between": "the reactants' complex and the products' complex, by descents in DFT", "imaginary_mode_cm-1": "115i", "enthalpy_over_the_free_reactants_at_298_K_kJ_mol": {"ωB97M-V": 223.3, "PW6B95-D3(BJ)": 200.0, "PBE0-D3(BJ)": 213.9, "r²SCAN-D4": 223.2, "range": "23.3 kJ/mol, 11% of their mean size", "signs": "agree"}, "of_which_zero_point_kJ_mol": 2.3, "entropy_at_298_K_J_mol_K": -197.7, "parting": ["Mo–Cl 2.52 Å, order 0.57", "Si–Si 2.62 Å, order 0.55"], "forming": ["Mo–Si 2.85 Å, order 0.34", "Si–Cl 2.33 Å, order 0.65"], "other_bonds_between_the_two": ["Mo–Si 3.08 Å, order 0.22", "Mo–Cl 2.77 Å, order 0.33"], "charge_on_the_first_reactants_atoms_e": -0.03, "structure_Å": "Mo 0.00 0.00 0.00; Cl -0.01 2.22 -0.35; Cl -0.71 -0.47 -2.37; O 1.55 -0.50 -0.27; O -0.18 -0.21 1.64; Cl -0.50 -4.22 -0.16; Si -0.48 -2.63 -1.53; Cl -1.68 -3.37 -3.00; Cl 1.46 -2.76 -2.13; Si -2.13 -1.86 0.34; Cl -3.70 -2.84 -0.49; Cl -2.04 -2.42 2.27; Cl -2.76 0.13 0.23"}]}], "rates": {"°C": [100, 200, 300, 400], "log10_rate_constant_cm3_per_molecule_and_s": {"ωB97M-V": [-48.0, -41.2, -36.7, -33.6], "PW6B95-D3(BJ)": [-44.8, -38.6, -34.6, -31.8], "PBE0-D3(BJ)": [-46.7, -40.2, -35.9, -32.8], "r²SCAN-D4": [-48.0, -41.2, -36.7, -33.6], "range": [3.2, 2.6, 2.1, 1.8]}, "ωB97M-V_log10_chance_per_collision": [-38.3, -31.6, -27.1, -24.0], "ωB97M-V_limited_at_300_°C_by": "a saddle", "ωB97M-V_tunnelling_factor_at_the_highest_saddle": [1.0, 1.0, 1.0, 1.0]}, "doubts": ["Some of these results are doubtful; see the notes after them."], "notes_on_the_results": {"doubts": ["In ωB97X-D3(BJ) MoO2(SiCl3)Cl has a singlet form at least 41 kJ/mol lower, in which a new Si–O bond has formed, so it may not last."]}, "run_times": ["search over shapes, conformers and spins, with the learned potential OrbMol-v2, 4 runs (5 to 8 atoms): 10 to 29 s each on 4 vCPUs (AMD EPYC, Intel Xeon).", "ωB97X-D3(BJ) relaxations and vibrations, and single points in four functionals, in PySCF, 4 runs (5 to 8 atoms): 105 to 945 s each on 8 vCPUs (AMD EPYC, Intel Xeon).", "search for a reaction's path, with the learned potential OrbMol-v2, 2 runs (13 atoms): 212 to 553 s each on 16 vCPUs (AMD EPYC, Intel Xeon).", "ωB97X-D3(BJ) saddle search and vibrations, and single points in four functionals, in PySCF (13 atoms): 6,269 s on 32 vCPUs (AMD EPYC).", "CCSD(T) in a triple-zeta basis, and MP2 in that and a quadruple-zeta one, in PySCF, 2 runs (5 atoms): 164 to 304 s each on 8 vCPUs (AMD EPYC).", "CCSD(T) in a triple-zeta basis, and MP2 in that and a quadruple-zeta one, in PySCF, 2 runs (8 atoms): 1,452 to 2,007 s each on 16 vCPUs (AMD EPYC)."]}